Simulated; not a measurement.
{"material": "amorphous Si₇₃Al₂₇ oxynitride with 19% N", "family": "silicate, aluminate and oxynitride glasses", "design": {"Al": 27, "Mg": 0, "Sr": 0, "La": 0, "Y": 0, "Sc": 0, "Ta": 0, "Ti": 0, "nitrogen": 19}, "nominal_atomic_percent": {"Si": 27.0, "Al": 9.99, "O": 51.03, "N": 11.97}, "method": "One small cell of this glass, which a learned potential quenched from the melt. r²SCAN in the DFT code relaxed the atoms without spin, in a cell whose volume the potential had set, and HSE06 was run on the result. A gap lies between a cell's highest filled and lowest empty levels at Γ, so tail and defect states count. The formation energy is from the elements' crystals and O₂ and N₂ molecules, with no correction. The quench is many orders of magnitude faster than any real melt's, and the glass has no hydrogen or pores, so a deposited film may be denser or lighter. This composition may crystallise, unmix or lose nitrogen when it is really melted.", "check_against_measurements": "None of these values has been checked against measurements.", "atoms_in_the_cell": {"Al": 8, "N": 10, "O": 41, "Si": 22}, "shows_crystalline_order": false, "formation_energy_ev_per_atom": -2.518, "r2scan_gap_ev": 4.114, "hse06_gap_ev": 5.047, "relaxation": {"converged": true, "steps": 7, "energy_change_ev": -0.098, "largest_force_left_ev_per_angstrom": 0.017}, "structure_from_the_learned_potential": {"cubic_cell_side_angstrom": 10.223, "positions_angstrom": {"Al": [[0.617, 6.59, 10.015], [7.289, 6.33, 8.192], [3.86, 0.225, 8.215], [8.455, 6.683, 0.824], [6.461, 3.498, 7.766], [3.794, 3.285, 5.803], [8.646, 8.804, 9.032], [7.781, 4.905, 5.404]], "N": [[9.388, 5.398, 10.108], [3.076, 1.659, 6.491], [8.67, 7.428, 7.792], [9.659, 8.083, 0.343], [8.896, 4.164, 4.111], [2.987, 6.231, 7.332], [8.501, 0.314, 8.239], [2.886, 9.3, 7.126], [0.259, 3.611, 1.771], [8.309, 6.471, 2.634]], "O": [[4.234, 7.435, 0.359], [5.654, 6.654, 7.68], [2.359, 4.273, 5.619], [2.087, 9.027, 0.761], [8.694, 9.635, 4.285], [7.067, 8.974, 9.9], [0.305, 5.405, 7.085], [0.682, 1.504, 7.784], [4.326, 9.216, 2.242], [3.645, 10.016, 4.612], [3.023, 1.492, 9.072], [7.005, 2.172, 6.803], [3.883, 1.518, 2.604], [4.804, 4.102, 7.202], [6.102, 0.345, 3.673], [5.678, 6.213, 2.036], [2.901, 4.046, 2.467], [6.868, 9.796, 6.063], [0.794, 5.744, 3.299], [6.617, 3.363, 9.489], [9.409, 2.705, 9.474], [0.887, 7.753, 6.326], [6.909, 6.406, 10.044], [0.371, 9.68, 2.49], [9.573, 1.633, 3.479], [9.064, 6.382, 5.257], [6.466, 5.558, 4.514], [8.093, 3.141, 1.473], [4.635, 5.246, 9.574], [1.422, 7.585, 8.844], [0.095, 0.379, 10.186], [1.745, 5.822, 0.886], [6.54, 8.08, 3.921], [7.51, 4.815, 7.165], [5.42, 3.385, 1.705], [6.422, 1.16, 0.628], [1.069, 0.164, 4.983], [5.769, 0.445, 8.246], [2.04, 3.775, 8.117], [4.439, 9.796, 9.934], [4.659, 3.269, 4.32]], "Si": [[9.29, 3.089, 2.899], [2.553, 0.144, 5.762], [9.44, 5.761, 3.701], [10.09, 0.137, 3.864], [7.079, 9.503, 4.469], [2.14, 7.78, 7.429], [7.164, 0.641, 7.232], [0.477, 9.324, 0.912], [4.457, 5.63, 7.957], [2.164, 2.17, 7.902], [1.504, 4.803, 2.096], [9.767, 1.229, 8.896], [3.663, 8.838, 0.843], [6.07, 10.19, 9.842], [5.348, 6.278, 0.43], [4.502, 0.197, 3.317], [9.813, 6.846, 6.704], [6.703, 6.574, 3.29], [6.557, 2.79, 0.749], [4.203, 3.114, 2.794], [9.464, 3.834, 0.393], [1.863, 4.948, 6.98]]}}, "structure_relaxed_by_dft": {"cubic_cell_side_angstrom": 10.223, "positions_angstrom": {"Al": [[0.618, 6.593, 9.972], [7.293, 6.324, 8.181], [3.853, 0.255, 8.195], [8.475, 6.659, 0.831], [6.453, 3.489, 7.768], [3.771, 3.285, 5.802], [8.63, 8.783, 9.028], [7.801, 4.879, 5.4]], "N": [[9.389, 5.395, 10.084], [3.079, 1.664, 6.522], [8.663, 7.432, 7.76], [9.653, 8.074, 0.324], [8.917, 4.149, 4.101], [2.968, 6.212, 7.365], [8.508, 0.297, 8.247], [2.889, 9.304, 7.108], [0.263, 3.632, 1.76], [8.316, 6.466, 2.634]], "O": [[4.221, 7.456, 0.353], [5.653, 6.65, 7.687], [2.333, 4.256, 5.628], [2.074, 9.028, 0.775], [8.693, 9.63, 4.321], [7.047, 8.976, 9.899], [0.308, 5.424, 7.107], [0.698, 1.45, 7.819], [4.328, 9.227, 2.25], [3.646, 10.075, 4.6], [3.033, 1.506, 9.1], [6.99, 2.164, 6.79], [3.917, 1.533, 2.566], [4.791, 4.099, 7.228], [6.109, 0.341, 3.687], [5.673, 6.249, 2.046], [2.923, 4.063, 2.459], [6.857, 9.787, 6.075], [0.81, 5.747, 3.276], [6.614, 3.343, 9.492], [9.411, 2.707, 9.455], [0.894, 7.757, 6.287], [6.912, 6.424, 10.052], [0.339, 9.625, 2.51], [9.55, 1.608, 3.429], [9.077, 6.367, 5.239], [6.487, 5.542, 4.51], [8.116, 3.146, 1.444], [4.641, 5.259, 9.603], [1.384, 7.634, 8.811], [0.101, 0.394, 10.223], [1.746, 5.811, 0.84], [6.552, 8.067, 3.947], [7.509, 4.795, 7.16], [5.471, 3.408, 1.746], [6.413, 1.154, 0.645], [1.06, 0.188, 4.981], [5.772, 0.454, 8.249], [2.0, 3.759, 8.141], [4.425, 9.807, 9.934], [4.649, 3.254, 4.328]], "Si": [[9.302, 3.079, 2.883], [2.553, 0.166, 5.759], [9.461, 5.749, 3.679], [10.079, 0.131, 3.865], [7.077, 9.494, 4.483], [2.139, 7.786, 7.402], [7.175, 0.635, 7.239], [0.458, 9.319, 0.924], [4.45, 5.634, 7.98], [2.154, 2.161, 7.933], [1.522, 4.817, 2.072], [9.766, 1.22, 8.922], [3.652, 8.856, 0.853], [6.048, 10.188, 9.844], [5.348, 6.307, 0.441], [4.517, 0.22, 3.305], [9.821, 6.854, 6.684], [6.718, 6.568, 3.296], [6.574, 2.775, 0.759], [4.217, 3.126, 2.791], [9.462, 3.834, 0.379], [1.849, 4.929, 6.993]]}}, "run_times": ["a learned potential's quench at 7 K/ps in LAMMPS, 4 melts to a run, 4 runs (400 atoms): 3,718 to 4,152 s each on 4 vCPUs (Intel Xeon).", "a learned potential's quench of 6 small cells in LAMMPS (81 atoms): 399 s on 4 vCPUs (AMD EPYC).", "r²SCAN relaxation, 6 runs (79 to 81 atoms): 15 to 29 s each on 16 vCPUs (AMD EPYC, Intel Xeon).", "r²SCAN single point, 6 runs (79 to 81 atoms): 5 to 9 s each on 16 vCPUs (AMD EPYC, Intel Xeon).", "HSE06 single point, 6 runs (79 to 81 atoms): 12 to 14 s each on 16 vCPUs (AMD EPYC)."]}